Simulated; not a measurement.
{"formula": "CuZn(SO4)2", "space_group": "P2_1/c", "property": "magnetic ground state among collinear orders", "method": {"name": "r²SCAN", "program": "dft", "known_error": "On insulators without a U in our tests, it told rightly whether a magnet has a net moment or is an antiferromagnet in 124 of 135, missed measured ordered moments by 0.4 μB on average, and gave an order to 9 of 22 that really have none. Its competing phases and elements may have used one too. Put on one zero, their energies agreed within 0.13 meV per atom in nine of ten, but about one magnetic run in fifty ended in another state."}, "notes": ["The moments are spins alone, and a site's is that within a sphere whose radius is about 0.4 of its atom's shortest bond.", "A label such as O2 counts that element's sites, in the structure's order."], "caution": "Some of these results are doubtful; see the notes after them.", "values": {"magnetic_order": "antiferromagnetic", "kind_of_order_is_decided_in_this_method": true, "net_moment_μB_per_formula_unit": 0.0, "site_moments_μB": {"Cu": [0.71, -0.71], "O2": [0.05, -0.05], "O3": [0.03, -0.03]}, "list_of_orders": [{"order": "the ground state's order (spins opposed in none of the Cu–Cu pairs at 4.84 Å, all at 5.80 Å and none at 6.76 Å)", "energy_meV_per_magnetic_atom": -9.6}, {"order": "spins opposed in all of the Cu–Cu pairs at 4.84 Å, all at 5.80 Å and all at 6.76 Å", "energy_meV_per_magnetic_atom": -9.4}, {"order": "spins opposed in none of the Cu–Cu pairs at 4.84 Å, half at 5.80 Å and all at 6.76 Å", "energy_meV_per_magnetic_atom": -5.0}, {"order": "spins opposed in none of the Cu–Cu pairs at 4.84 Å, half at 5.80 Å and none at 6.76 Å", "energy_meV_per_magnetic_atom": -4.9}, {"order": "parallel spins", "energy_meV_per_magnetic_atom": 0}]}, "structure": {"cell": {"a": 4.84, "b": 8.463, "c": 7.94, "beta": 122.04}, "sites": [["Cu", "2a", 0, 0, 0], ["Zn", "2d", 0.5, 0, 0.5], ["S", "4e", 0.1871, 0.1825, 0.7262], ["O", "4e", 0.124, 0.6364, 0.9496], ["O", "4e", 0.1844, 0.1385, 0.2404], ["O", "4e", 0.2354, 0.122, 0.9141], ["O", "4e", 0.4643, 0.1324, 0.7119]], "relaxed_in": "r²SCAN", "starting_structure": "a guess, made by putting other elements into another crystal's structure, and relaxing or resizing it with learned potentials"}, "ground_state": {"method": "r²SCAN", "program": "dft", "energy_above_hull_meV_per_atom": 0}, "notes_on_the_results": {"notes": ["By their coarse meshes of k-points, the list's energies can be several meV off.", "Spins are parallel out to 4.84 Å, and opposed in all of the Cu–Cu pairs at 5.80 Å and in all at 6.06 Å. The spins form alternating (010) layers, 4.2 Å apart.", "This is the lowest state found from nine collinear starts. The list's distances and energies, per Cu, are from rougher runs with fewer k-points, on the structure relaxed from parallel spins. With the full k-points, and relaxed only where that promised a gain, this state lies 9.6 meV per Cu below parallel spins. Relaxing this order promised next to no gain, so its structure is the one to which the parallel start relaxed. The list leaves out further states, from −4.7 up.", "Without a U, the gap in r²SCAN of a compound with moments on an open d shell can be several times too narrow."]}}